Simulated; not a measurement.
{"property": "segregation of a dopant, solute or vacancy to a planar fault", "host": "InSb", "host_structure": "zinc-blende", "fault": "intrinsic stacking fault on (1 1 1)", "guest": "N on a site of Sb, neutral", "series": ["Guests on sites of Sb at the intrinsic stacking fault on (1 1 1) in zinc-blende InSb"], "definition": "A segregation energy is that of the cell with the guest at a site, less that with it at the reference, 8.1 Å from the fault's middle. A negative one means that the fault binds the guest. The record is for this charge alone, which needn't be the stable one.", "method": "r²SCAN in VASP 6.6.1, with plane waves and PAW, in a fixed periodic cell of 120 sites, in which the faults lie 19 Å apart and the guest 16.1 Å from its images. The learned potential PET-MAD, which knows no charge, relaxed 20 starts, with the guest or its neighbours pushed off each site. r²SCAN relaxed every atom, from each ideal site, shaken and without symmetry. It took the PAW files Sb_GW, In and N, and our own optimiser moved the atoms. Any Bader charges are critic2's, on VASP's grid, and any moments are within the PAW spheres. The plane waves had a cutoff of 500 eV, with Gaussian smearing of 0.01 eV, and energies are taken to zero width. The k-mesh was 2×2×1, shifted off Γ. Each final structure was run with and without spin, unless it had closed shells and a gap of over 0.4 eV, and the lower state kept. HSE06 and PBEsol repeated the main sites as single points on r²SCAN's structures, at 500 and 500 eV. The structures were scaled by 0.996 for PBEsol, which brings the pure host to that functional's own volume. HSE06 began from r²SCAN's spin, at the one k-point (¼, ¼, ¼) and with a coarser grid for the orbitals, and its energies add r²SCAN's change from those to its own mesh and grid. There is no spin–orbit coupling, and no vibration or temperature. Neighbours are listed out to 3.47 Å, or to 1.22 times the nearest one's distance if that is more. The clean fault's and the perfect crystal's values are from smaller cells, with their own meshes and cutoffs.", "known_errors": "No segregation energy has been checked against a measurement. Wider or longer cells moved ten guests' energies by 0.003 eV (3%) on average, and at most by 0.019. A search with about three times the starts, and harder shakes, changed one of 32 cases drawn at random by over 0.01 eV: an interstitial H, by 0.08. None of those guests had a lone pair. Any checks and tests that are quoted were made in another program, our DFT code, on like cells. On 33 cases in semiconductors, the two programs' segregation energies differed on average by 0.005 eV (2%) in r²SCAN and 0.004 (2%) in HSE06, and at most by 0.04 of 1.5 eV.", "doubts": ["Some of these results are doubtful; see the notes after them."], "segregation_energy_on_the_site_nearest_the_fault's_middle_eV": {"r2SCAN": 0.019, "HSE06": 0.004, "PBEsol": 0.011}, "agreement": "A method is within 0.01 of zero, so the sign is unsure. They span 0.015, or 132% of their mean size.", "sites": [{"height_ang": -0.48, "segregation_energy_eV": {"r2SCAN": 0.019, "HSE06": 0.004, "PBEsol": 0.011}, "r2SCAN": {"without_the_guest": {"stacking": "hexagonal", "neighbours_ang": "3 In at 2.844, 1 In at 2.855"}, "neighbours_ang": "3 In at 2.293, 1 In at 2.300", "move_off_the_site_ang": 0.02, "bader_charge_e": -1.2, "gap_on_a_mesh_that_misses_the_band_edges_eV": 0.76}}, {"height_ang": 3.33, "segregation_energy_eV": {"r2SCAN": 0.023, "HSE06": 0.01, "PBEsol": 0.014}, "r2SCAN": {"without_the_guest": {"stacking": "hexagonal", "neighbours_ang": "3 In at 2.843, 1 In at 2.854"}, "neighbours_ang": "3 In at 2.295, 1 In at 2.304", "move_off_the_site_ang": 0.01, "bader_charge_e": -1.2, "gap_on_a_mesh_that_misses_the_band_edges_eV": 0.73}}, {"height_ang": -4.28, "segregation_energy_eV": {"r2SCAN": 0.02}, "r2SCAN": {"without_the_guest": {"stacking": "cubic", "neighbours_ang": "4 In at 2.843"}, "neighbours_ang": "4 In at 2.296", "move_off_the_site_ang": 0.01, "bader_charge_e": -1.2, "gap_on_a_mesh_that_misses_the_band_edges_eV": 0.73}}, {"height_ang": 7.12, "segregation_energy_eV": {"r2SCAN": 0.025}, "r2SCAN": {"without_the_guest": {"stacking": "cubic", "neighbours_ang": "4 In at 2.842"}, "neighbours_ang": "4 In at 2.297", "move_off_the_site_ang": 0.01, "bader_charge_e": -1.2, "gap_on_a_mesh_that_misses_the_band_edges_eV": 0.71}}, {"height_ang": -8.07, "role": "the reference", "stands_at_eV": 0.0, "r2SCAN": {"without_the_guest": {"stacking": "cubic", "neighbours_ang": "4 In at 2.842"}, "neighbours_ang": "4 In at 2.296", "move_off_the_site_ang": 0.01, "bader_charge_e": -1.2, "gap_on_a_mesh_that_misses_the_band_edges_eV": 0.7}}], "change_in_the_fault's_energy_for_each_percent_of_those_sites_mJ_per_m2": {"about": "It's an estimate for dilute guests spread at random, with no segregation. One part sums the energies on the 3 atomic planes of Sb nearest the fault, and is uncertain by about 0.6, from the reference alone. The other is from the clean fault's energies in our DFT code under biaxial strains of ±2%, as each per cent changes the lattice by −0.256%, taken as alike along all axes.", "r2SCAN": -0.4, "its_parts": {"from_the_sites": 0.5, "from_the_lattice": -0.9}}, "relaxation_volume_at_the_reference_from_the_cell's_pressure_r2SCAN_ang3": -54.3, "clean_fault_r2SCAN": {"energy_mJ_per_m2": 34.8, "expansion_along_the_normal_ang": 0.02, "volume_for_each_site_ang3": 35.42}, "perfect_crystal_r2SCAN": {"space_group": "F-43m (216)", "unstrained_cell_to_which_the_indices_refer": {"a_ang": 6.566, "b_ang": 6.566, "c_ang": 6.566, "alpha": 90.0, "beta": 90.0, "gamma": 90.0}, "bulk_modulus_at_fixed_shape_and_sites_GPa": 43, "unstrained_gap_on_its_own_denser_mesh_eV": 0.0}, "structures_r2SCAN": {"about": "The atoms are those nearest the guest, in Å from it, with z along the fault's normal.", "cell_ang": [[13.928, -8.041, 0.0], [0.0, 16.083, 0.0], [0.0, 0.0, 18.974]], "at_a_height_of_-0.48_ang": ["N 0.000 0.000 0.000", "In 1.872 1.082 0.760", "In -0.001 -2.164 0.761", "In -1.874 1.082 0.761", "In 0.000 0.001 -2.300", "Sb 2.230 1.289 3.666", "Sb 4.480 -0.010 -0.007", "Sb 2.230 3.886 -0.007", "Sb -2.250 -3.875 -0.006", "Sb -0.001 -2.575 3.667", "Sb 2.249 -3.876 -0.007", "Sb -4.482 -0.009 -0.006", "Sb -2.232 1.289 3.667", "Sb -2.234 3.887 -0.006", "Sb -0.001 -2.584 -3.664", "Sb 2.239 1.294 -3.665", "Sb -2.239 1.293 -3.664", "In -0.001 0.001 4.845"], "at_the_reference": ["N 0.000 0.000 0.000", "In 0.000 0.001 -2.293", "In -1.877 -1.083 0.759", "In 1.877 -1.083 0.760", "In 0.000 2.168 0.760", "Sb 2.234 1.290 -3.650", "Sb 2.239 -1.294 3.647", "Sb 0.000 -2.579 -3.650", "Sb -2.234 1.290 -3.650", "Sb -0.001 2.587 3.647", "Sb -2.242 -1.294 3.646", "Sb 2.241 3.888 0.001", "Sb 4.487 -0.003 0.001", "Sb -2.247 -3.884 0.001", "Sb 2.247 -3.884 0.001", "Sb -4.488 -0.004 0.000", "Sb -2.241 3.889 0.001"]}, "notes_on_the_results": {"doubts": ["The two farthest sites differ by 0.025 eV, or 109% of the largest energy near the fault, so the reference is that uncertain."]}, "run_times": ["r²SCAN relaxation of the perfect crystal, in VASP (2 atoms): 174 s on 16 vCPUs (AMD EPYC).", "r²SCAN relaxation of a fault, with single points of it and of the perfect crystal, in VASP (10 atoms): 151 s on 32 vCPUs (Intel Xeon).", "a search of a guest's sites and forms on the learned potential PET-MAD (120 atoms): 80 s on 16 vCPUs (AMD EPYC).", "r²SCAN runs of the wide cell without a guest, in VASP, 2 runs (120 atoms): 778 to 1,441 s each on 32 vCPUs (AMD EPYC).", "r²SCAN relaxation and single point of a guest at one site, in VASP, 5 runs (120 atoms): 3,684 to 5,791 s each on 32 vCPUs (AMD EPYC).", "HSE06 single points on r²SCAN's structures, in VASP, 3 runs (120 atoms): 1,788 to 2,270 s each on 32 vCPUs (AMD EPYC).", "PBEsol search for the perfect crystal's volume, in VASP (2 atoms): 21 s on 16 vCPUs (Intel Xeon).", "PBEsol single points on r²SCAN's structures, in VASP, 3 runs (120 atoms): 529 to 727 s each on 32 vCPUs (AMD EPYC)."]}